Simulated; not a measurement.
{"material": "P6₃/mmc Nb₂GaC(0001) on P3₂21 SiO₂(10-10)", "family": "metals on semiconductors and insulators", "design": {"substrate": "SiO2", "film": "Nb2GaC", "fit": 1}, "method": "One abrupt interface between two stoichiometric slabs in vacuum, at 0 K, with the film strained to the substrate. Indices are on the axes of each space group's standard setting. Each crystal was relaxed beforehand in r²SCAN+rVV10 in VASP. The learned potential PET-MAD ranked its faces and endings, and with D3 chose the arrangement, and but for magnetic metals and some other magnets set the film's thinning and inner displacements and each slab's far face, which DFT holds as they are. r²SCAN+rVV10 in our DFT code (PAW, 480 eV, dipole correction) relaxed up to 6 Å on each side of the interface, and the same atoms of each slab alone, for up to three pairs of endings. The values are those of the pair with the highest work of separation less the cost of its two cuts, which is the potential's less what the bare slabs gain in DFT. That pair's bare substrate is then looked up in a table, made once beforehand, of the slabs that this library's calculations relaxed for the same cut of that face. The lowest in the same cell and on the same k-mesh is taken, unless one on another mesh, or in a smaller cell that tiles this one, is clearly lower. Any with more paired anions is passed over. The table's slab is run as it stands, in this cell and on this k-mesh, and here it's 0.68 J/m² lower than the search's own. So the work of separation, the substrate's bare levels and the dipole are that slab's. The bare film is the search's own, and may not be its lowest. The field that carries the joined cell's band edges to the interface is still fitted with the search's own slab. Band edges are those of the unstrained bulk crystals in HSE06, plus any spin–orbit shift, lined up by the atoms' potentials in each slab's middle, and followed to the interface along any field there.", "check_against_measurements": {"summary": "The barriers were compared with published measurements on 249 pairs, whatever face was measured and with a pair's two barriers related by its measured gap, and were 0.45 eV off for electrons and 0.53 for holes (root mean square), with the largest misses on wide gaps. Their differences between two substrates under one metal beat predicting none, though for electrons only narrowly without the gaps of over 5 eV, but those between two metals on one substrate didn't: they were 0.44 eV off against 0.38, though 70% of those measured at 0.2 eV or more had the right sign. The works were compared with those of 62 pairs, mostly from liquid drops on ceramics or glass and then raised by 28% (the median by which the solid metals' calculated surface energies exceed their liquids' measured surface tensions), and were 0.76 J/m² too high on average, most of all on nitrides, SiC and diamond, and their differences were worse than predicting none (1.04 against 0.54 J/m²). The dipole is unchecked. Where two metals' barriers were calculated to differ by 0.65 eV or more, the measured difference was typically a third of that, so a ranking of metals is the calculation's, and may not hold in real contacts. The 25 electron barriers that were calculated at 0.6 eV or less, with 1.5 eV or more for holes, were 0.5 eV too low on average. About a fifth of the library was added after this comparison: most of its magnets, ordered alloys and semimetals, every crystal of over 24 atoms, and those with Pr, Nd or a noble gas. Eleven electron barriers with those metals, seven of them Cr's, were then 0.77 eV off, or 0.43 without Cr on BN, which was 2.2 eV too low. Three more were stopped unfinished.", "properties": {"electron barrier": {"bar": "missed, with an error in a change of substrate of 0.63 eV, against a bar of 0.40 and 1.31 for predicting no change", "least_change_taken_as_resolved": "0.65 eV"}, "hole barrier": {"bar": "missed, with an error in a change of substrate of 0.80 eV, against a bar of 0.40 and 1.71 for predicting no change", "least_change_taken_as_resolved": "0.8 eV"}}, "failed": {"a barrier's change between two metals on one substrate": "an error of 0.44 eV, against a bar of 0.40 and 0.38 for predicting no change", "work of separation": "an error in a change of 1.04 J/m², against a bar of 0.45 and 0.54 for predicting no change"}}, "known_limit": "Against measurements of liquid metals on crystals with a gap, this method's works of separation did worse than predicting no change. They are those of ideal, clean faces, and can be many times the measured ones, above all on diamond, SiC and nitrides.", "warnings": ["Nothing tests how far the two crystals would react in time, or whether this interface could be grown. Other faces, endings or oxygen contents can give very different values."], "caution": "Some of these results are doubtful; see the notes after them.", "substrate": {"formula": "SiO2", "space_group": "P3_221", "lattice_lengths_A": [4.874, 4.874, 5.383], "face": "(10-10)", "cells_in_the_ending": 1, "outer_planes_before_relaxing": "O, SiO at 0.7 Å, SiO at 1.2 Å, O at 1.9 Å", "on_the_relaxed_bare_face": "each element's outermost atom lies at a depth of 0.0 Å for O and 0.6 Å for Si", "hse06_gap_eV": 7.86, "r2scan_rvv10_gap_without_spin_orbit_coupling_eV": 6.59, "spin_orbit_coupling_included": false, "bare_ionisation_energy_eV": 9.02, "bare_electron_affinity_eV": 1.15}, "film": {"formula": "Nb2GaC", "space_group": "P6_3/mmc", "lattice_lengths_A": [3.126, 3.126, 13.54], "face": "(0001)", "cells_in_the_ending": 1, "outer_planes_before_relaxing": "Nb, C at 1.2 Å, Nb at 2.5 Å", "on_the_relaxed_bare_face": "each element's outermost atom lies at a depth of 0.0 Å for Nb, 1.1 Å for C and 4.5 Å for Ga", "note": "The lattice lengths are the unstrained crystal's, and the bare levels the strained film's.", "bare_work_function_eV": 4.71}, "fit": "6 cells of Nb₂GaC(0001) on 2 of SiO₂(10-10), with [1-100] along [0001], in 52.5 Å² and 138 atoms; the film is strained by +3.9% and −0.6% in the plane and −1.6% along its normal", "values": {"electron_barrier_eV": 2.71, "hole_barrier_eV": 5.15, "work_of_separation_J_per_m2": 2.86, "shortest_distance_across_A": 2.23, "interface_dipole_eV": 0.84}, "standard_errors": {}, "definitions": {"electron_barrier_eV": "The substrate's conduction edge less the Fermi level.", "hole_barrier_eV": "The Fermi level less the substrate's valence edge.", "work_of_separation_J_per_m2": "The energy to part the interface into two relaxed slabs, with the film still strained.", "shortest_distance_across_A": "The shortest distance between an atom of the substrate and one of the film.", "interface_dipole_eV": "How far joining raises the film's levels against the substrate's, from where a common vacuum level puts them."}, "search": ["the learned potential PET-MAD, with D3's dispersion, relaxed 64 placings of 4 pairs of endings, and has a work of separation of 3.66 J/m² for this one, against its own bare slabs", "SiO₂ ends, before relaxing and in one cell of its face, in O, SiO at 0.7 Å, SiO at 1.2 Å, O at 1.9 Å", "Nb₂GaC ends, before relaxing and in one cell of its face, in Nb, C at 1.2 Å, Nb at 2.5 Å"], "other_endings": ["with SiO₂ ending in O, Si at 0.6 Å, O at 1.1 Å, O at 1.7 Å, the search's own cells rank 0.79 J/m² behind in the same DFT, and that pair was taken no further", "with Nb₂GaC ending in Ga, Nb at 2.2 Å, the search's own cells rank 0.90 J/m² behind in the same DFT, and that pair was taken no further"], "bonding": "shortest distance across 2.23 Å (Nb–O, the film's atom first); contacts within 1.17 times their covalent radii and 0.7 Å of both atoms' shortest: Nb–O 17.2 per nm² at 2.23–2.62 Å, Nb–Si 5.7 per nm² at 2.54–2.92 Å", "structure": {"cell_A": [[0.0, 5.383, 0.0], [-9.748, 0.0, 0.0], [0.0, 0.0, 48.0]], "symbols": "O Si O O O Si Si O O O Si O O O Si Si O O O Si O O O Si Si O O O Si O O O Si Si O O O Si O O O Si Si O O O Si O O O Si Si O O O Si O O O Si Si O O O Si O O O Si Si O O O Si O O O Si Si O O O Si O O O Si Si O O Ga Nb C Nb Ga Nb C Nb Ga Nb C Nb Ga Nb C Nb Ga Nb C Nb Ga Nb C Nb Ga Nb C Nb Ga Nb C Nb Ga Nb C Nb Ga Nb C Nb Ga Nb C Nb Ga Nb C Nb", "substrate_atoms": 90, "positions_from_the_learned_potential_A": [[-0.4, 4.51, 7.09], [-4.91, 3.75, 8.34], [-0.74, 2.42, 8.88], [-3.8, 4.2, 9.43], [-2.75, 1.18, 10.02], [-1.28, 1.79, 10.27], [-3.71, 5.38, 10.54], [-0.32, 0.6, 10.78], [-1.31, 2.97, 11.37], [-3.18, 4.76, 11.93], [-2.26, 3.58, 12.53], [-3.2, 2.4, 13.1], [-1.33, 4.19, 13.7], [-0.35, 1.19, 14.26], [-3.74, 1.79, 14.49], [-1.31, 0.0, 14.79], [-2.78, 0.6, 15.02], [-3.77, 2.98, 15.58], [-0.76, 4.78, 16.18], [-4.7, 3.59, 16.75], [-0.76, 2.4, 17.32], [-3.77, 4.19, 17.92], [-2.78, 1.19, 18.49], [-1.31, 1.79, 18.71], [-3.74, 0.0, 19.01], [-0.35, 0.6, 19.24], [-1.33, 2.98, 19.81], [-3.2, 4.78, 20.4], [-2.26, 3.59, 20.97], [-3.2, 2.4, 21.54], [-1.33, 4.19, 22.14], [-0.35, 1.19, 22.71], [-3.74, 1.79, 22.93], [-1.29, 5.37, 23.24], [-2.76, 0.62, 23.48], [-3.84, 2.93, 24.11], [-0.74, 4.73, 24.65], [-4.7, 3.74, 25.22], [-0.78, 2.29, 25.76], [-3.74, 4.42, 26.33], [-2.63, 1.26, 27.4], [-1.05, 1.55, 27.15], [-3.79, 0.01, 27.66], [-0.28, 0.14, 27.49], [-0.61, 2.47, 28.45], [-5.28, 4.51, 7.09], [-0.03, 3.75, 8.34], [-5.61, 2.42, 8.88], [-8.67, 4.2, 9.43], [-7.62, 1.18, 10.02], [-6.15, 1.79, 10.27], [-8.59, 5.38, 10.54], [-5.19, 0.6, 10.78], [-6.19, 2.97, 11.37], [-8.05, 4.76, 11.93], [-7.13, 3.58, 12.53], [-8.07, 2.4, 13.1], [-6.2, 4.19, 13.7], [-5.22, 1.19, 14.26], [-8.62, 1.79, 14.49], [-6.18, 0.0, 14.79], [-7.66, 0.6, 15.02], [-8.64, 2.98, 15.58], [-5.64, 4.78, 16.18], [-9.57, 3.59, 16.75], [-5.64, 2.4, 17.32], [-8.64, 4.19, 17.92], [-7.66, 1.19, 18.49], [-6.18, 1.79, 18.71], [-8.62, 0.0, 19.01], [-5.22, 0.6, 19.24], [-6.2, 2.98, 19.81], [-8.07, 4.78, 20.4], [-7.14, 3.59, 20.97], [-8.07, 2.4, 21.54], [-6.2, 4.19, 22.14], [-5.22, 1.19, 22.71], [-8.62, 1.79, 22.93], [-6.19, 0.02, 23.2], [-7.67, 0.6, 23.45], [-8.65, 2.98, 24.01], [-5.6, 4.92, 24.61], [-9.58, 3.5, 25.19], [-5.84, 2.78, 25.89], [-8.54, 3.85, 26.38], [-7.69, 0.91, 26.52], [-6.46, 1.83, 26.99], [-8.37, 5.07, 27.45], [-5.18, 0.98, 27.56], [-6.97, 2.5, 28.42], [-8.71, 5.14, 40.91], [-0.6, 4.28, 38.83], [-8.72, 3.39, 37.63], [-8.72, 5.19, 36.43], [-0.59, 4.32, 34.3], [-8.73, 5.22, 32.11], [-8.75, 3.43, 30.9], [-0.64, 4.31, 29.71], [-2.22, 5.14, 40.91], [-3.84, 4.28, 38.83], [-2.22, 3.39, 37.63], [-2.22, 5.19, 36.43], [-3.84, 4.32, 34.3], [-2.16, 5.19, 32.17], [-2.18, 3.36, 30.98], [-3.83, 4.31, 29.92], [-0.59, 2.45, 40.91], [-2.22, 1.59, 38.83], [-0.6, 0.69, 37.63], [-0.6, 2.5, 36.43], [-2.22, 1.63, 34.3], [-0.57, 2.49, 32.13], [-0.63, 0.73, 30.9], [-2.32, 1.56, 29.76], [-5.46, 5.14, 40.91], [-7.09, 4.28, 38.83], [-5.47, 3.39, 37.63], [-5.47, 5.19, 36.43], [-7.09, 4.32, 34.3], [-5.52, 5.18, 32.17], [-5.48, 3.34, 31.01], [-7.12, 4.27, 29.73], [-3.84, 2.45, 40.91], [-5.47, 1.59, 38.83], [-3.85, 0.69, 37.63], [-3.85, 2.5, 36.43], [-5.47, 1.63, 34.3], [-3.83, 2.47, 32.2], [-3.85, 0.67, 31.09], [-5.41, 1.56, 29.76], [-7.09, 2.45, 40.91], [-8.72, 1.59, 38.83], [-7.1, 0.69, 37.63], [-7.1, 2.5, 36.43], [-8.72, 1.63, 34.3], [-7.12, 2.5, 32.14], [-7.05, 0.7, 30.94], [-8.67, 1.58, 29.78]], "relaxed_positions_A": [[-0.4, 4.51, 7.09], [-4.91, 3.75, 8.34], [-0.74, 2.42, 8.88], [-3.8, 4.2, 9.43], [-2.75, 1.18, 10.02], [-1.28, 1.79, 10.27], [-3.71, 5.38, 10.54], [-0.32, 0.6, 10.78], [-1.31, 2.97, 11.37], [-3.18, 4.76, 11.93], [-2.26, 3.58, 12.53], [-3.2, 2.4, 13.1], [-1.33, 4.19, 13.7], [-0.35, 1.19, 14.26], [-3.74, 1.79, 14.49], [-1.31, 0.0, 14.79], [-2.78, 0.6, 15.02], [-3.77, 2.98, 15.58], [-0.76, 4.78, 16.18], [-4.7, 3.59, 16.75], [-0.76, 2.4, 17.32], [-3.77, 4.19, 17.92], [-2.78, 1.19, 18.49], [-1.31, 1.79, 18.71], [-3.74, 0.0, 19.01], [-0.35, 0.6, 19.24], [-1.33, 2.98, 19.81], [-3.2, 4.78, 20.4], [-2.26, 3.59, 20.97], [-3.2, 2.4, 21.54], [-1.33, 4.19, 22.14], [-0.35, 1.19, 22.71], [-3.74, 1.79, 22.93], [-1.28, 5.37, 23.25], [-2.76, 0.62, 23.47], [-3.83, 2.94, 24.09], [-0.72, 4.73, 24.65], [-4.68, 3.75, 25.22], [-0.75, 2.3, 25.8], [-3.68, 4.49, 26.25], [-2.57, 1.23, 27.46], [-1.0, 1.57, 27.2], [-3.73, -0.04, 27.66], [-0.19, 0.18, 27.52], [-0.58, 2.49, 28.5], [-5.28, 4.51, 7.09], [-0.03, 3.75, 8.34], [-5.61, 2.42, 8.88], [-8.67, 4.2, 9.43], [-7.62, 1.18, 10.02], [-6.15, 1.79, 10.27], [-8.59, 5.38, 10.54], [-5.19, 0.6, 10.78], [-6.19, 2.97, 11.37], [-8.05, 4.76, 11.93], [-7.13, 3.58, 12.53], [-8.07, 2.4, 13.1], [-6.2, 4.19, 13.7], [-5.22, 1.19, 14.26], [-8.62, 1.79, 14.49], [-6.18, 0.0, 14.79], [-7.66, 0.6, 15.02], [-8.64, 2.98, 15.58], [-5.64, 4.78, 16.18], [-9.57, 3.59, 16.75], [-5.64, 2.4, 17.32], [-8.64, 4.19, 17.92], [-7.66, 1.19, 18.49], [-6.18, 1.79, 18.71], [-8.62, 0.0, 19.01], [-5.22, 0.6, 19.24], [-6.2, 2.98, 19.81], [-8.07, 4.78, 20.4], [-7.14, 3.59, 20.97], [-8.07, 2.4, 21.54], [-6.2, 4.19, 22.14], [-5.22, 1.19, 22.71], [-8.62, 1.79, 22.93], [-6.19, 0.02, 23.2], [-7.67, 0.59, 23.43], [-8.65, 2.98, 24.0], [-5.6, 4.9, 24.6], [-9.55, 3.51, 25.22], [-5.78, 2.79, 25.92], [-8.5, 3.87, 26.38], [-7.59, 0.91, 26.53], [-6.38, 1.84, 27.04], [-8.29, 5.08, 27.47], [-5.09, 1.01, 27.61], [-6.91, 2.48, 28.49], [-8.67, 5.15, 40.96], [-0.55, 4.28, 38.88], [-8.67, 3.39, 37.68], [-8.67, 5.19, 36.48], [-0.55, 4.33, 34.35], [-8.69, 5.21, 32.16], [-8.7, 3.42, 30.94], [-0.58, 4.31, 29.78], [-2.17, 5.15, 40.96], [-3.8, 4.28, 38.88], [-2.17, 3.39, 37.68], [-2.17, 5.19, 36.48], [-3.8, 4.33, 34.35], [-2.13, 5.2, 32.21], [-2.13, 3.39, 30.99], [-3.78, 4.31, 29.98], [-0.54, 2.45, 40.96], [-2.17, 1.59, 38.88], [-0.55, 0.7, 37.68], [-0.55, 2.5, 36.48], [-2.17, 1.63, 34.35], [-0.54, 2.51, 32.17], [-0.59, 0.74, 30.95], [-2.27, 1.59, 29.83], [-5.42, 5.15, 40.96], [-7.05, 4.28, 38.88], [-5.42, 3.39, 37.68], [-5.42, 5.19, 36.48], [-7.05, 4.33, 34.35], [-5.47, 5.18, 32.21], [-5.44, 3.36, 31.0], [-7.09, 4.29, 29.8], [-3.79, 2.45, 40.96], [-5.42, 1.59, 38.88], [-3.8, 0.7, 37.68], [-3.8, 2.5, 36.48], [-5.42, 1.63, 34.35], [-3.79, 2.49, 32.22], [-3.8, 0.67, 31.14], [-5.35, 1.55, 29.82], [-7.04, 2.45, 40.96], [-8.67, 1.59, 38.88], [-7.05, 0.7, 37.68], [-7.05, 2.5, 36.48], [-8.67, 1.63, 34.35], [-7.06, 2.52, 32.18], [-7.0, 0.73, 30.98], [-8.64, 1.59, 29.86]], "largest_force_eV_per_A": 0.078}, "notes_on_the_results": {"warnings": ["Alone, the slab of SiO₂ has states deep in its gap, as a face that isn't fully reconstructed does. Its bare levels, the dipole and the work may therefore be far from a real surface's, and so may the line-up where the crystals hardly bond.", "Alone, the slab of SiO₂ has rearranged, moving an atom of O by 2.5 Å. Its bare levels are that slab's, and the work is measured against it.", "The method joins the film to the table's slab again only where under 0.5 J/m² of work is left, so this joined cell is the search's own, and may not be the lowest. A lower one would have a higher work, and could have another line-up and dipole.", "The comparison with measurements had each search's own bare slabs and joined cell, so it doesn't test a work that is found this way."]}, "run_times": ["structure search with the learned potential PET-MAD and D3 (138 atoms): 611 s on 16 vCPUs (AMD EPYC).", "r²SCAN+rVV10 potentials and edges of a bulk crystal in our DFT code (9 atoms): 8 s on 16 vCPUs (AMD EPYC).", "HSE06 band edges of a bulk crystal in our DFT code (9 atoms): 16 s on 16 vCPUs (AMD EPYC).", "r²SCAN+rVV10 relaxation of a slab in our DFT code, 7 runs (48 to 138 atoms): 45 to 1,190 s each on 16 vCPUs (Intel Xeon).", "r²SCAN+rVV10 single point of a slab in our DFT code, 7 runs (48 to 138 atoms): 18 to 420 s each on 16 vCPUs (AMD EPYC, Intel Xeon).", "r²SCAN+rVV10 single point of the table's slab in our DFT code (90 atoms): 75 s on 16 vCPUs (Intel Xeon).", "HSE06 band edges of SiO₂, at listed points and over the zone, in our DFT code (9 atoms): 8 s on 16 vCPUs (AMD EPYC)."]}